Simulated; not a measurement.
{"material": "P4₂/mnm TaO₂(110) on I4/mmm Sr₃Ti₂O₇(001)", "family": "metals on semiconductors and insulators", "design": {"substrate": "Sr3Ti2O7", "film": "TaO2", "fit": 1}, "method": "One abrupt interface between two stoichiometric slabs in vacuum, at 0 K, with the film strained to the substrate. Each crystal was relaxed beforehand in r²SCAN+rVV10 in VASP. The learned potential PET-MAD ranked its faces and endings, and with D3 chose the arrangement, and but for a ferromagnet set the film's thinning and inner displacements and each slab's far face, which DFT holds as they are. r²SCAN+rVV10 in our DFT code (PAW, 480 eV, dipole correction) relaxed up to 6 Å on each side of the interface, and the same atoms of each slab alone, for up to three pairs of endings. The values are those of the pair with the highest work of separation less what its two cuts cost in the potential. Band edges are those of the unstrained bulk crystals in HSE06, plus any spin–orbit shift from r²SCAN in VASP, lined up by the atoms' potentials in each slab's middle, and followed to the interface along any field there.", "check_against_measurements": {"summary": "The barriers were compared with published measurements on 249 pairs, whatever face was measured and with a pair's two barriers related by its measured gap, and were 0.45 eV off for electrons and 0.53 for holes (root mean square), with the largest misses on wide gaps. Their differences between two substrates under one metal beat predicting none, though for electrons only narrowly without the gaps of over 5 eV, but those between two metals on one substrate didn't: they were 0.44 eV off against 0.38, though 70% of those measured at 0.2 eV or more had the right sign. The works were compared with those of 62 pairs, mostly from liquid drops on ceramics or glass and then raised by 28% (the median by which the solid metals' calculated surface energies exceed their liquids' measured surface tensions), and were 0.76 J/m² too high on average, most of all on nitrides, SiC and diamond, and their differences were worse than predicting none (1.04 against 0.54 J/m²). The dipole is unchecked. Where two metals' barriers were calculated to differ by 0.65 eV or more, the measured difference was typically a third of that, so a ranking of metals is the calculation's, and may not hold in real contacts. The 25 electron barriers that were calculated at 0.6 eV or less, with 1.5 eV or more for holes, were 0.5 eV too low on average. About a fifth of the library was added after this comparison: most of its magnets, ordered alloys and semimetals, every crystal of over 24 atoms, and those with Pr, Nd or a noble gas. Eleven electron barriers with those metals, seven of them Cr's, were then 0.77 eV off, or 0.43 without Cr on BN, which was 2.2 eV too low. Three more were stopped unfinished.", "properties": {"electron barrier": {"bar": "missed, with an error in a change of substrate of 0.63 eV, against a bar of 0.40 and 1.31 for predicting no change", "least_change_taken_as_resolved": "0.65 eV"}, "hole barrier": {"bar": "missed, with an error in a change of substrate of 0.80 eV, against a bar of 0.40 and 1.71 for predicting no change", "least_change_taken_as_resolved": "0.8 eV"}}, "failed": {"a barrier's change between two metals on one substrate": "an error of 0.44 eV, against a bar of 0.40 and 0.38 for predicting no change", "work of separation": "an error in a change of 1.04 J/m², against a bar of 0.45 and 0.54 for predicting no change"}}, "warnings": ["Nothing tests whether the two crystals would react, or whether this interface could be grown. Other faces, endings or oxygen contents can give very different values."], "caution": "Some of these results are doubtful; see the notes after them.", "substrate": {"formula": "Sr3Ti2O7", "space_group": "I4/mmm", "lattice_lengths_A": [3.896, 3.896, 20.329], "face": "(001)", "cells_in_the_ending": 1, "outer_planes_before_relaxing": "SrO, TiO₂ at 2.0 Å", "hse06_gap_eV": 3.45, "spin_orbit_coupling_included": true, "bare_ionisation_energy_eV": 4.75, "bare_electron_affinity_eV": 1.3}, "film": {"formula": "TaO2", "space_group": "P4_2/mnm", "lattice_lengths_A": [4.948, 4.948, 2.853], "face": "(110)", "cells_in_the_ending": 1, "outer_planes_before_relaxing": "O, Ta₂O₂ at 1.5 Å", "bare_work_function_eV": 4.58}, "fit": "4 cells of TaO₂(110) on 5 of Sr₃Ti₂O₇(001), with [001] along [1-10], in 75.9 Å² and 216 atoms; the film is strained by −1.6% and −3.5% in the plane and +1.3% along its normal", "values": {"electron_barrier_eV": 1.09, "hole_barrier_eV": 2.37, "work_of_separation_J_per_m2": 1.24, "shortest_distance_across_A": 1.83, "interface_dipole_eV": 2.19}, "standard_errors": {}, "definitions": {"electron_barrier_eV": "The substrate's conduction edge less the Fermi level.", "hole_barrier_eV": "The Fermi level less the substrate's valence edge.", "work_of_separation_J_per_m2": "The energy to part the interface into two relaxed slabs, with the film still strained.", "shortest_distance_across_A": "The shortest distance between an atom of the substrate and one of the film.", "interface_dipole_eV": "How far joining raises the film's levels against the substrate's, from where a common vacuum level puts them."}, "search": ["the learned potential PET-MAD, with D3's dispersion, relaxed 32 placings, and has a work of separation of 0.69 J/m² for this one", "Sr₃Ti₂O₇ ends, before relaxing and in one cell of its face, in SrO, TiO₂ at 2.0 Å", "TaO₂ ends, before relaxing and in one cell of its face, in O, Ta₂O₂ at 1.5 Å"], "other_endings": [], "bonding": "shortest distance across 1.83 Å (Ta–O, the film's atom first); contacts within 1.17 times their covalent radii and 0.7 Å of both atoms' shortest: Ta–O 1.3 per nm² at 1.83 Å, O–Sr 10.5 per nm² at 2.53–3.05 Å, Ta–Sr 2.6 per nm² at 4.10–4.11 Å", "structure": {"cell_A": [[3.896, 3.896, 0.0], [-11.688, 7.792, 0.0], [0.0, 0.0, 48.0]], "symbols": "O Sr Ti O O Sr O O O Ti Sr O O Sr Ti O O Sr O O O Ti Sr O O Sr Ti O O Sr O O O Ti Sr O O Sr Ti O O Sr O O O Ti Sr O O Sr Ti O O Sr O O O Ti Sr O O Sr Ti O O Sr O O O Ti Sr O O Sr Ti O O Sr O O O Ti Sr O O Sr Ti O O Sr O O O Ti Sr O O Sr Ti O O Sr O O O Ti Sr O O Sr Ti O O Sr O O O Ti Sr O O Ta Ta O O O O Ta Ta O O O O Ta Ta O O O O Ta Ta O O O O Ta Ta O O O O Ta Ta O O O O Ta Ta O O O O Ta Ta O O O O Ta Ta O O O O Ta Ta O O O O Ta Ta O O O O Ta Ta O O O O Ta Ta O O O O Ta Ta O O O O Ta Ta O O O O Ta Ta O O O", "substrate_atoms": 120, "positions_from_the_learned_potential_A": [[-7.8, 7.79, 7.14], [-5.84, 9.74, 7.34], [-7.79, 7.79, 9.05], [-7.79, 5.84, 9.09], [-9.74, 7.79, 9.09], [-5.84, 9.74, 11.07], [-7.79, 7.79, 11.06], [-7.79, 9.74, 13.0], [-5.84, 7.79, 13.0], [-7.79, 7.79, 13.03], [-5.84, 9.74, 14.79], [-7.79, 7.79, 14.98], [-5.84, 9.74, 17.27], [-7.79, 7.79, 17.46], [-5.84, 9.74, 19.23], [-9.74, 7.79, 19.25], [-7.79, 5.84, 19.25], [-7.8, 7.79, 21.18], [-5.84, 9.75, 21.15], [-5.85, 7.81, 23.07], [-7.78, 9.73, 23.07], [-5.86, 9.74, 23.16], [-7.76, 7.75, 24.82], [-5.87, 9.74, 25.13], [-3.9, 3.89, 7.14], [-1.94, 5.85, 7.34], [-3.89, 3.9, 9.05], [-0.0, 5.84, 9.09], [-1.95, 7.79, 9.09], [-1.94, 5.85, 11.07], [-3.9, 3.89, 11.06], [-3.9, 5.84, 13.0], [-1.95, 3.9, 13.0], [-3.9, 3.9, 13.03], [-1.95, 5.84, 14.79], [-3.9, 3.9, 14.98], [-1.95, 5.84, 17.27], [-3.9, 3.9, 17.46], [-1.95, 5.84, 19.23], [-1.95, 7.79, 19.25], [-0.0, 5.84, 19.25], [-3.88, 3.88, 21.2], [-1.96, 5.86, 21.17], [-1.96, 3.9, 23.08], [-3.88, 5.85, 23.18], [-1.93, 5.81, 23.22], [-3.95, 3.94, 24.93], [-1.84, 5.76, 25.12], [-3.9, 7.79, 7.14], [-5.84, 5.85, 7.34], [-3.89, 7.79, 9.05], [-3.9, 5.84, 9.09], [-5.85, 7.79, 9.09], [-5.84, 5.85, 11.07], [-3.9, 7.79, 11.06], [-7.79, 5.84, 13.0], [-5.84, 3.9, 13.0], [-3.9, 7.79, 13.03], [-5.84, 5.84, 14.79], [-3.9, 7.79, 14.98], [-5.84, 5.84, 17.27], [-3.9, 7.79, 17.46], [-5.84, 5.84, 19.23], [-5.84, 7.79, 19.25], [-3.9, 5.84, 19.25], [-3.88, 7.78, 21.2], [-5.83, 5.83, 21.15], [-5.83, 3.89, 23.17], [-7.81, 5.84, 23.09], [-5.84, 5.83, 23.17], [-3.93, 7.82, 24.98], [-5.91, 5.93, 24.98], [3.89, 3.89, 7.14], [-9.73, 9.74, 7.34], [-11.68, 7.79, 9.05], [-7.79, 9.74, 9.09], [1.95, 3.89, 9.09], [-9.74, 9.74, 11.07], [3.89, 3.89, 11.06], [0.0, 1.95, 13.0], [-9.74, 7.79, 13.0], [0.0, 0.0, 13.03], [1.95, 1.95, 14.79], [0.0, 0.0, 14.98], [1.95, 1.95, 17.27], [0.0, 0.0, 17.46], [1.95, 1.95, 19.23], [1.95, 3.9, 19.25], [-7.79, 9.74, 19.25], [-0.02, 0.02, 21.22], [1.9, 1.99, 21.19], [-9.75, 7.77, 23.09], [-0.0, 1.97, 23.32], [-9.74, 9.73, 23.25], [-7.76, 11.63, 25.06], [-9.54, 9.57, 25.06], [-0.0, 3.89, 7.14], [-1.94, 1.95, 7.34], [0.01, 3.9, 9.05], [-0.0, 1.95, 9.09], [-1.95, 3.89, 9.09], [-1.94, 1.95, 11.07], [-0.0, 3.89, 11.06], [0.0, 5.84, 13.0], [1.95, 3.9, 13.0], [-0.0, 3.9, 13.03], [-1.95, 1.95, 14.79], [0.0, 3.9, 14.98], [-1.95, 1.95, 17.27], [-0.0, 3.9, 17.46], [-1.95, 1.95, 19.23], [-1.95, 3.9, 19.25], [-0.0, 1.95, 19.25], [-0.0, 3.89, 21.23], [-1.9, 1.91, 21.19], [1.96, 3.91, 23.31], [-0.0, 5.83, 23.08], [-1.98, 1.96, 23.29], [0.02, 3.85, 25.1], [-2.15, 2.16, 25.13], [-9.04, 7.12, 40.86], [-6.59, 4.68, 39.19], [-6.1, 10.03, 39.55], [-4.65, 8.58, 39.72], [-2.68, 6.61, 39.68], [-9.02, 7.11, 38.03], [-6.61, 4.7, 37.36], [-9.04, 7.13, 35.86], [-3.68, 7.62, 35.77], [-2.3, 6.24, 35.97], [-5.06, 9.0, 35.95], [-6.6, 4.69, 34.29], [-9.04, 7.13, 33.83], [-6.56, 4.72, 32.2], [-6.16, 10.02, 32.33], [-4.72, 8.66, 32.18], [-2.69, 6.58, 32.22], [-9.09, 7.18, 30.78], [-6.51, 4.64, 30.14], [-9.01, 7.08, 28.94], [-3.58, 7.51, 28.66], [-2.18, 6.08, 28.39], [-5.03, 8.98, 28.62], [-6.59, 4.63, 27.25], [-0.27, 6.15, 40.86], [2.17, 3.7, 39.19], [-1.23, 5.16, 39.55], [0.22, 3.71, 39.72], [-9.5, 9.53, 39.68], [-0.25, 6.14, 38.03], [2.16, 3.73, 37.36], [-0.27, 6.16, 35.86], [1.19, 2.75, 35.77], [-9.12, 9.16, 35.97], [-0.19, 4.13, 35.95], [2.17, 3.72, 34.29], [-0.27, 6.16, 33.83], [2.11, 3.67, 32.17], [-1.25, 5.25, 32.34], [0.08, 3.83, 32.18], [-9.45, 9.44, 32.22], [-0.3, 6.18, 30.73], [2.2, 3.65, 30.12], [-0.22, 6.08, 28.89], [1.3, 2.62, 28.53], [-8.96, 8.99, 28.26], [-0.2, 4.1, 28.47], [2.14, 3.74, 27.17], [-7.09, 9.07, 40.86], [-4.64, 6.63, 39.19], [-8.04, 8.08, 39.55], [-6.6, 6.63, 39.72], [-4.63, 4.66, 39.68], [-7.07, 9.06, 38.03], [-4.66, 6.65, 37.36], [-7.09, 9.08, 35.86], [-5.63, 5.67, 35.77], [-4.25, 4.29, 35.97], [-7.01, 7.05, 35.95], [-4.65, 6.64, 34.29], [-7.09, 9.08, 33.83], [-4.72, 6.6, 32.21], [-8.02, 8.16, 32.34], [-6.75, 6.71, 32.12], [-4.53, 4.59, 32.25], [-7.13, 9.12, 30.72], [-4.64, 6.57, 30.14], [-7.03, 9.04, 28.88], [-5.57, 5.6, 28.56], [-4.11, 4.15, 28.32], [-7.05, 7.05, 28.45], [-4.64, 6.67, 27.26], [-2.22, 4.2, 40.86], [0.23, 1.76, 39.19], [-3.17, 3.21, 39.55], [-1.73, 1.76, 39.72], [-7.55, 11.48, 39.68], [-2.2, 4.19, 38.03], [0.21, 1.78, 37.36], [-2.22, 4.21, 35.86], [-0.76, 0.8, 35.77], [-7.17, 11.11, 35.97], [-2.14, 2.18, 35.95], [0.22, 1.77, 34.29], [-2.22, 4.21, 33.83], [0.24, 1.81, 32.17], [-3.21, 3.17, 32.34], [-1.79, 1.81, 32.17], [-7.53, 11.45, 32.24], [-2.24, 4.22, 30.78], [0.27, 1.72, 30.12], [-2.17, 4.14, 28.94], [-0.7, 0.72, 28.57], [-7.05, 10.99, 28.33], [-2.14, 2.17, 28.52], [0.18, 1.78, 27.16]], "relaxed_positions_A": [[-7.8, 7.79, 7.14], [-5.84, 9.74, 7.34], [-7.79, 7.79, 9.05], [-7.79, 5.84, 9.09], [-9.74, 7.79, 9.09], [-5.84, 9.74, 11.07], [-7.79, 7.79, 11.06], [-7.79, 9.74, 13.0], [-5.84, 7.79, 13.0], [-7.79, 7.79, 13.03], [-5.84, 9.74, 14.79], [-7.79, 7.79, 14.98], [-5.84, 9.74, 17.27], [-7.79, 7.79, 17.46], [-5.84, 9.74, 19.23], [-9.74, 7.79, 19.25], [-7.79, 5.84, 19.25], [-7.8, 7.81, 21.21], [-5.82, 9.68, 21.26], [-5.88, 7.86, 23.47], [-7.69, 9.84, 23.42], [-5.84, 9.76, 23.06], [-7.72, 7.87, 25.19], [-7.2, 10.1, 26.62], [-3.9, 3.89, 7.14], [-1.94, 5.85, 7.34], [-3.89, 3.9, 9.05], [-0.0, 5.84, 9.09], [-1.95, 7.79, 9.09], [-1.94, 5.85, 11.07], [-3.9, 3.89, 11.06], [-3.9, 5.84, 13.0], [-1.95, 3.9, 13.0], [-3.9, 3.9, 13.03], [-1.95, 5.84, 14.79], [-3.9, 3.9, 14.98], [-1.95, 5.84, 17.27], [-3.9, 3.9, 17.46], [-1.95, 5.84, 19.23], [-1.95, 7.79, 19.25], [0.0, 5.84, 19.25], [-3.91, 3.91, 21.19], [-1.96, 5.87, 21.15], [-1.94, 3.92, 23.03], [-3.89, 5.86, 23.06], [-1.96, 5.85, 23.14], [-3.85, 3.86, 24.87], [-1.94, 5.82, 25.1], [-3.9, 7.79, 7.14], [-5.84, 5.85, 7.34], [-3.89, 7.79, 9.05], [-3.9, 5.84, 9.09], [-5.85, 7.79, 9.09], [-5.84, 5.85, 11.07], [-3.9, 7.79, 11.06], [-7.79, 5.84, 13.0], [-5.84, 3.9, 13.0], [-3.9, 7.79, 13.03], [-5.84, 5.84, 14.79], [-3.9, 7.79, 14.98], [-5.84, 5.84, 17.27], [-3.9, 7.79, 17.46], [-5.84, 5.84, 19.23], [-5.84, 7.79, 19.25], [-3.9, 5.84, 19.25], [-3.84, 7.73, 21.21], [-5.95, 5.94, 21.23], [-5.86, 3.89, 23.08], [-7.85, 5.82, 23.53], [-5.84, 5.83, 23.32], [-3.76, 7.66, 25.11], [-5.57, 5.61, 25.07], [3.89, 3.89, 7.14], [-9.73, 9.74, 7.34], [-11.68, 7.79, 9.05], [-7.79, 9.74, 9.09], [1.95, 3.89, 9.09], [-9.74, 9.74, 11.07], [3.89, 3.89, 11.06], [0.0, 1.95, 13.0], [-9.74, 7.79, 13.0], [0.0, 0.0, 13.03], [1.95, 1.95, 14.79], [0.0, 0.0, 14.98], [1.95, 1.95, 17.27], [0.0, 0.0, 17.46], [1.95, 1.95, 19.23], [1.95, 3.9, 19.25], [-7.79, 9.74, 19.25], [-0.07, 0.05, 21.25], [2.03, 1.91, 21.22], [-9.59, 7.75, 23.25], [0.0, 1.88, 23.13], [-9.76, 9.73, 23.33], [-8.09, 11.95, 25.2], [-9.86, 9.61, 25.14], [-0.0, 3.89, 7.14], [-1.94, 1.95, 7.34], [0.01, 3.9, 9.05], [-0.0, 1.95, 9.09], [-1.95, 3.89, 9.09], [-1.94, 1.95, 11.07], [-0.0, 3.89, 11.06], [0.0, 5.84, 13.0], [1.95, 3.9, 13.0], [0.0, 3.9, 13.03], [-1.95, 1.95, 14.79], [0.0, 3.9, 14.98], [-1.95, 1.95, 17.27], [0.0, 3.9, 17.46], [-1.95, 1.95, 19.23], [-1.95, 3.9, 19.25], [0.0, 1.95, 19.25], [0.0, 3.89, 21.21], [-1.93, 1.9, 21.16], [1.91, 3.88, 23.22], [-0.02, 5.88, 23.05], [-1.97, 1.97, 23.15], [-0.07, 3.96, 25.02], [-2.07, 2.1, 24.96], [-9.82, 7.96, 40.69], [-7.38, 5.51, 39.03], [-6.88, 10.86, 39.39], [-5.44, 9.42, 39.55], [-3.47, 7.44, 39.51], [-9.8, 7.95, 37.86], [-7.39, 5.54, 37.19], [-9.82, 7.97, 35.7], [-4.47, 8.45, 35.61], [-3.08, 7.08, 35.81], [-5.84, 9.83, 35.79], [-7.38, 5.53, 34.13], [-9.82, 7.96, 33.67], [-7.34, 5.54, 32.05], [-6.96, 10.82, 32.13], [-5.48, 9.51, 32.06], [-3.47, 7.39, 32.06], [-9.89, 8.02, 30.67], [-7.21, 5.37, 29.98], [-9.84, 7.89, 28.87], [-4.49, 8.41, 28.5], [-3.02, 7.02, 28.12], [-5.73, 9.8, 28.93], [-7.57, 5.6, 27.04], [-1.06, 6.99, 40.69], [1.39, 4.54, 39.03], [-2.01, 5.99, 39.39], [-0.57, 4.55, 39.55], [-10.28, 10.37, 39.51], [-1.04, 6.97, 37.86], [1.37, 4.56, 37.19], [-1.06, 6.99, 35.7], [0.4, 3.58, 35.61], [-9.9, 10.0, 35.81], [-0.97, 4.96, 35.79], [1.38, 4.55, 34.13], [-1.06, 6.99, 33.67], [1.35, 4.49, 32.1], [-2.09, 6.02, 32.16], [-0.65, 4.71, 31.97], [-10.27, 10.24, 31.99], [-1.07, 7.04, 30.57], [1.37, 4.58, 30.01], [-1.1, 6.94, 28.74], [0.52, 3.47, 28.53], [-9.78, 9.88, 28.44], [-0.95, 4.97, 28.34], [1.51, 4.4, 27.1], [-7.87, 9.91, 40.69], [-5.43, 7.46, 39.03], [-8.83, 8.91, 39.39], [-7.38, 7.47, 39.55], [-5.41, 5.5, 39.51], [-7.86, 9.89, 37.86], [-5.45, 7.48, 37.19], [-7.87, 9.91, 35.7], [-6.42, 6.5, 35.61], [-5.03, 5.13, 35.81], [-7.79, 7.88, 35.79], [-5.44, 7.47, 34.13], [-7.88, 9.91, 33.67], [-5.52, 7.43, 32.06], [-8.77, 9.01, 32.13], [-7.57, 7.51, 31.94], [-5.31, 5.42, 32.12], [-7.87, 9.94, 30.52], [-5.4, 7.32, 29.99], [-7.72, 9.96, 28.36], [-6.4, 6.43, 28.41], [-4.93, 5.02, 28.15], [-7.87, 7.87, 28.38], [-5.56, 7.59, 27.04], [-3.0, 5.04, 40.69], [-0.56, 2.59, 39.03], [-3.96, 4.04, 39.39], [-2.51, 2.6, 39.55], [-8.34, 12.31, 39.51], [-2.99, 5.02, 37.86], [-0.58, 2.61, 37.19], [-3.0, 5.04, 35.7], [-1.55, 1.63, 35.61], [-7.95, 11.95, 35.81], [-2.92, 3.01, 35.79], [-0.57, 2.6, 34.13], [-3.01, 5.04, 33.67], [-0.54, 2.66, 32.1], [-3.93, 4.06, 32.16], [-2.6, 2.63, 32.08], [-8.28, 12.32, 32.09], [-3.05, 5.02, 30.52], [-0.65, 2.67, 30.0], [-2.94, 5.08, 28.68], [-1.59, 1.68, 28.47], [-7.92, 12.02, 28.51], [-3.04, 3.11, 28.15], [-0.54, 2.62, 27.11]], "largest_force_eV_per_A": 0.061}, "notes_on_the_results": {"known_limit": "The crystals have begun to react or mix, which the values include, where atoms have lost at least half of their shortest bonds to their own crystal and are bonded to the other: 1 O of Sr₃Ti₂O₇ (from Ti to Ta). Against measurements of liquid metals on crystals with a gap, this method's works of separation did worse than predicting no change. They are those of ideal, clean faces, and can be many times the measured ones, above all on diamond, SiC and nitrides. A slab of a rutile whose metal atoms tend to pair can relax into the paired form, as MoO₂'s did throughout in one case, and the output doesn't test for that. Our DFT code often warns that a k-mesh, which is shifted off Γ, lacks the crystal's symmetry. For 107 bulk crystals with that warning, the HSE06 gaps were within 0.1 eV of VASP's. Its effect on the slabs is untested.", "warnings": ["The interface has rearranged, moving an atom of O in Sr₃Ti₂O₇ by 2.0 Å. The work includes that, and another search could end elsewhere."]}, "run_times": ["structure search with the learned potential PET-MAD and D3 (216 atoms): 301 s on 16 vCPUs (Intel Xeon).", "r²SCAN+rVV10 potentials and edges of a bulk crystal in our DFT code (12 atoms): 9 s on 16 vCPUs (AMD EPYC).", "HSE06 band edges of a bulk crystal in our DFT code (12 atoms): 14 s on 16 vCPUs (AMD EPYC).", "r²SCAN+rVV10 relaxation of a slab in our DFT code, 6 runs (96 to 216 atoms): 148 to 3,395 s each on 16 vCPUs (AMD EPYC, Intel Xeon).", "r²SCAN+rVV10 single point of a slab in our DFT code, 3 runs (96 to 216 atoms): 47 to 450 s each on 16 vCPUs (AMD EPYC)."]}